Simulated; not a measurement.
{"formula": "RuMo2Te4", "space_group": "P-1", "property": "effective masses", "method": {"name": "r²SCAN+rVV10 without spin–orbit coupling or phonons, as the bare bands' conductivity masses, averaged over each edge's carriers at 300 K", "program": "The DFT code and BoltzTraP2 26.3.1", "known_error": "We have no test on the edges of a gap that may lie between d levels, whose masses depend strongly on the functional."}, "notes": ["A carrier's mass is the harmonic mean over directions.", "The distance to the next band is the least at one k-point, among the states within 0.1 eV of the edge.", "Spin–orbit coupling on its heavy atoms can change the masses markedly.", "Coordinates of k are in the reciprocal axes of the conventional cell.", "The remaining notes are on the crystal's structure and ground state.", "With spin–orbit coupling a gap in r²SCAN+rVV10 is usually too narrow, so it needn't be nearer the real one than the gap without."], "caution": "Some of these results are doubtful; see the notes after them.", "values": {"electron_mass_mₑ": 0.84, "electron_masses_by_direction_mₑ": {"at 22° from [1−1−1]": 0.62, "at 16° from [01−1]": 0.66, "at 21° from the normal to the bc plane": 2.2}, "electron_density_of_states_mass_mₑ": 1.2, "effective_density_of_conduction_states_at_300_K_per_cm3": 3.2e+19, "conduction_bottom_at": "zone-boundary point k = (0.5, 0, −0.5)", "distance_to_the_next_conduction_band_eV": 0.33, "hole_mass_mₑ": 0.42, "hole_masses_by_direction_mₑ": {"at 27° from b": 0.24, "at 23° from [01−1]": 0.4, "at 17° from the normal to the bc plane": 2.2}, "hole_density_of_states_mass_mₑ": 0.57, "effective_density_of_valence_states_at_300_K_per_cm3": 1.1e+19, "valence_top_at": "Γ", "distance_to_the_next_valence_band_eV": 0.05}, "structure": {"cell": {"a": 7.039, "b": 7.047, "c": 7.169, "alpha": 92.97, "beta": 94.81, "gamma": 94.56}, "sites": [["Ru", "2i", 0.0475, 0.4089, 0.244], ["Mo", "2i", 0.0838, 0.7528, 0.4513], ["Mo", "2i", 0.2548, 0.4627, 0.5893], ["Te", "2i", 0.1213, 0.2847, 0.8891], ["Te", "2i", 0.2346, 0.1248, 0.3807], ["Te", "2i", 0.2874, 0.799, 0.7931], ["Te", "2i", 0.3765, 0.6261, 0.2684]], "relaxed_in": "r²SCAN+rVV10", "starting_structure": "a guess, made by putting other elements into another crystal's structure, and relaxing or resizing it with learned potentials"}, "ground_state": {"method": "r²SCAN+rVV10", "program": "dft", "energy_above_hull_meV_per_atom": 0, "magnetic_order": "none"}, "notes_on_the_results": {"notes": ["Spin–orbit coupling may invert these bands, which would make these masses false.", "The remaining notes are on the crystal's structure and ground state.", "Learned potentials relaxed some other structures of this formula and put them higher, and DFT didn't calculate them, so one may still be lower.", "In r²SCAN+rVV10, a gap as narrow as this crystal's is often half the real one, or less.", "Spin–orbit coupling takes the ground state's density of states at the Fermi level from 0.00 to 0.02 per eV per atom."]}, "run_times": {"this_property": ["r²SCAN+rVV10 single point with band energies, 5 runs (14 atoms, 80 k-points): from 18 s (bands at 85 k-points) to 41 s (bands at 320 k-points) on 16 vCPUs (AMD EPYC), summing to 2.5 min.", "BoltzTraP2, band interpolation and Boltzmann transport (14 atoms, 5 bands, 606 irreducible k-points): 7 s on 4 vCPUs (AMD EPYC).", "Together these used 41 vCPU-minutes."]}}